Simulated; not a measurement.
{"material": "P-3m1 SiTe₂(0001) on C2/m In₂Ge₂O₇(010)", "family": "metals on semiconductors and insulators", "design": {"substrate": "In2Ge2O7", "film": "SiTe2", "fit": 1}, "method": "One abrupt interface between two stoichiometric slabs in vacuum, at 0 K, with the film strained to the substrate. Indices are on the axes of each space group's standard setting. Each crystal was relaxed beforehand in r²SCAN+rVV10 in VASP. The learned potential PET-MAD ranked its faces and endings, and with D3 chose the arrangement, and but for magnetic metals and some other magnets set the film's thinning and inner displacements and each slab's far face, which DFT holds as they are. r²SCAN+rVV10 in our DFT code (PAW, 480 eV, dipole correction) relaxed up to 6 Å on each side of the interface, and the same atoms of each slab alone, for up to three pairs of endings. The values are those of the pair with the highest work of separation less the cost of its two cuts, which is the potential's less what the bare slabs gain in DFT. Band edges are those of the unstrained bulk crystals in HSE06, plus any spin–orbit shift from r²SCAN in VASP, lined up by the atoms' potentials in each slab's middle, and followed to the interface along any field there.", "check_against_measurements": {"summary": "The barriers were compared with published measurements on 249 pairs, whatever face was measured and with a pair's two barriers related by its measured gap, and were 0.45 eV off for electrons and 0.53 for holes (root mean square), with the largest misses on wide gaps. Their differences between two substrates under one metal beat predicting none, though for electrons only narrowly without the gaps of over 5 eV, but those between two metals on one substrate didn't: they were 0.44 eV off against 0.38, though 70% of those measured at 0.2 eV or more had the right sign. The works were compared with those of 62 pairs, mostly from liquid drops on ceramics or glass and then raised by 28% (the median by which the solid metals' calculated surface energies exceed their liquids' measured surface tensions), and were 0.76 J/m² too high on average, most of all on nitrides, SiC and diamond, and their differences were worse than predicting none (1.04 against 0.54 J/m²). The dipole is unchecked. Where two metals' barriers were calculated to differ by 0.65 eV or more, the measured difference was typically a third of that, so a ranking of metals is the calculation's, and may not hold in real contacts. The 25 electron barriers that were calculated at 0.6 eV or less, with 1.5 eV or more for holes, were 0.5 eV too low on average. About a fifth of the library was added after this comparison: most of its magnets, ordered alloys and semimetals, every crystal of over 24 atoms, and those with Pr, Nd or a noble gas. Eleven electron barriers with those metals, seven of them Cr's, were then 0.77 eV off, or 0.43 without Cr on BN, which was 2.2 eV too low. Three more were stopped unfinished.", "properties": {"electron barrier": {"bar": "missed, with an error in a change of substrate of 0.63 eV, against a bar of 0.40 and 1.31 for predicting no change", "least_change_taken_as_resolved": "0.65 eV"}, "hole barrier": {"bar": "missed, with an error in a change of substrate of 0.80 eV, against a bar of 0.40 and 1.71 for predicting no change", "least_change_taken_as_resolved": "0.8 eV"}}, "failed": {"a barrier's change between two metals on one substrate": "an error of 0.44 eV, against a bar of 0.40 and 0.38 for predicting no change", "work of separation": "an error in a change of 1.04 J/m², against a bar of 0.45 and 0.54 for predicting no change"}}, "known_limit": "Against measurements of liquid metals on crystals with a gap, this method's works of separation did worse than predicting no change. They are those of ideal, clean faces, and can be many times the measured ones, above all on diamond, SiC and nitrides.", "warnings": ["Nothing tests how far the two crystals would react in time, or whether this interface could be grown. Other faces, endings or oxygen contents can give very different values."], "substrate": {"formula": "In2Ge2O7", "space_group": "C2/m", "lattice_lengths_A": [6.693, 8.808, 4.938], "face": "(010)", "cells_in_the_ending": 1, "outer_planes_before_relaxing": "InO₂, Ge₂O₃ at 1.7 Å", "on_the_relaxed_bare_face": "each element's outermost atom lies at a depth of 0.0 Å for O, 0.2 Å for In and 1.5 Å for Ge", "hse06_gap_eV": 3.88, "r2scan_rvv10_gap_without_spin_orbit_coupling_eV": 2.72, "spin_orbit_coupling_included": true, "bare_ionisation_energy_eV": 8.25, "bare_electron_affinity_eV": 4.38}, "film": {"formula": "SiTe2", "space_group": "P-3m1", "lattice_lengths_A": [3.786, 3.786, 6.783], "face": "(0001)", "cells_in_the_ending": 1, "outer_planes_before_relaxing": "Te, Si at 1.6 Å", "on_the_relaxed_bare_face": "each element's outermost atom lies at a depth of 0.0 Å for Te and 1.6 Å for Si", "note": "The lattice lengths are the unstrained crystal's, and the bare levels the strained film's.", "bare_work_function_eV": 4.92}, "fit": "8 cells of SiTe₂(0001) on 3 of In₂Ge₂O₇(010), with [11-20] along [101], in 96.9 Å² and 213 atoms; the film is strained by +0.5% and −3.0% in the plane and +1.6% along its normal", "values": {"electron_barrier_eV": 1.34, "hole_barrier_eV": 2.54, "work_of_separation_J_per_m2": 0.52, "shortest_distance_across_A": 2.88, "interface_dipole_eV": -0.79}, "standard_errors": {}, "definitions": {"electron_barrier_eV": "The substrate's conduction edge less the Fermi level.", "hole_barrier_eV": "The Fermi level less the substrate's valence edge.", "work_of_separation_J_per_m2": "The energy to part the interface into two relaxed slabs, with the film still strained.", "shortest_distance_across_A": "The shortest distance between an atom of the substrate and one of the film.", "interface_dipole_eV": "How far joining raises the film's levels against the substrate's, from where a common vacuum level puts them."}, "search": ["the learned potential PET-MAD, with D3's dispersion, relaxed 32 placings, and has a work of separation of 0.48 J/m² for this one", "In₂Ge₂O₇ ends, before relaxing and in one cell of its face, in InO₂, Ge₂O₃ at 1.7 Å", "SiTe₂ ends, before relaxing and in one cell of its face, in Te, Si at 1.6 Å"], "other_endings": [], "bonding": "shortest distance across 2.88 Å (Te–In, the film's atom first); contacts within 1.17 times their covalent radii and 0.7 Å of both atoms' shortest: Te–In 3.1 per nm² at 2.88–3.06 Å", "structure": {"cell_A": [[3.51, 6.539, 0.0], [-11.305, 6.539, 0.0], [0.0, 0.0, 48.0]], "symbols": "In O O Ge Ge O O O O O In In O O Ge Ge O O O O O In In O O Ge Ge O O O O O In In O O Ge Ge O O O O O In In O O Ge Ge O O O O O In In O O Ge Ge O O O O O In In O O Ge Ge O O O O O In In O O Ge Ge O O O O O In In O O Ge Ge O O O O O In In O O Ge Ge O O O O O In In O O Ge Ge O O O O O In In O O Ge Ge O O O O O In In O O Ge Ge O O O O O In In O O Ge Ge O O O O O In In O O Ge Ge O O O O O In Te Si Te Te Si Te Te Si Te Te Si Te Te Si Te Te Si Te Te Si Te Te Si Te Te Si Te Te Si Te Te Si Te Te Si Te Te Si Te Te Si Te Te Si Te Te Si Te", "substrate_atoms": 165, "positions_from_the_learned_potential_A": [[-5.65, 3.27, 7.53], [-5.65, 8.39, 7.32], [-7.08, 4.69, 7.31], [-7.99, 5.06, 8.78], [-4.74, 8.02, 8.78], [-3.9, 6.54, 8.4], [-5.85, 10.54, 9.08], [-3.37, 9.08, 9.08], [-7.03, 5.07, 10.26], [-5.7, 8.01, 10.26], [-5.65, 3.27, 10.68], [-1.43, 6.54, 11.62], [-6.41, 11.38, 11.91], [-2.82, 8.24, 11.91], [-3.82, 8.27, 13.34], [-5.4, 11.34, 13.34], [-4.61, 9.81, 13.34], [-5.15, 7.13, 13.34], [-7.58, 5.95, 13.34], [-2.85, 8.24, 14.81], [-6.37, 11.38, 14.81], [-1.43, 6.54, 15.05], [-2.14, 9.81, 16.04], [-5.66, 8.11, 16.28], [-7.07, 4.97, 16.28], [-8.04, 5.0, 17.75], [-4.69, 8.07, 17.75], [-3.9, 6.54, 17.75], [-5.86, 10.4, 17.75], [-3.36, 9.22, 17.75], [-7.07, 4.97, 19.21], [-5.66, 8.11, 19.21], [-2.14, 9.81, 19.45], [-1.43, 6.54, 20.45], [-6.37, 11.38, 20.69], [-2.85, 8.24, 20.69], [-3.82, 8.27, 22.15], [-5.4, 11.34, 22.15], [-4.61, 9.81, 22.15], [-5.15, 7.13, 22.15], [-7.58, 5.95, 22.15], [-2.84, 8.23, 23.6], [-6.39, 11.38, 23.6], [-1.43, 6.54, 23.86], [-2.15, 9.81, 24.82], [-5.69, 8.03, 25.21], [-7.05, 5.04, 25.2], [-7.99, 5.04, 26.69], [-4.75, 8.03, 26.69], [-8.77, 6.55, 27.07], [-5.87, 10.53, 26.47], [-3.35, 9.08, 26.46], [-7.06, 4.73, 28.15], [-5.65, 8.36, 28.17], [-5.62, 3.26, 28.03], [-7.08, 9.81, 7.53], [0.71, 1.85, 7.32], [-8.51, 11.22, 7.31], [1.89, 5.06, 8.78], [-9.68, 8.02, 8.78], [-8.84, 6.54, 8.4], [0.51, 4.0, 9.08], [-8.31, 9.08, 9.08], [-8.46, 11.6, 10.26], [0.67, 1.47, 10.26], [-7.08, 9.81, 10.68], [-6.37, 6.54, 11.62], [-0.04, 4.84, 11.91], [-7.75, 8.24, 11.91], [-8.76, 8.27, 13.34], [0.96, 4.81, 13.34], [1.76, 3.27, 13.34], [-10.09, 7.13, 13.34], [2.29, 5.95, 13.34], [-7.79, 8.24, 14.81], [-0.01, 4.84, 14.81], [-6.37, 6.54, 15.05], [-7.08, 9.81, 16.04], [0.71, 1.57, 16.28], [-8.5, 11.5, 16.28], [1.83, 5.0, 17.75], [-9.63, 8.07, 17.75], [-8.84, 6.54, 17.75], [0.5, 3.86, 17.75], [-8.3, 9.22, 17.75], [-8.5, 11.5, 19.21], [0.71, 1.57, 19.21], [-7.08, 9.81, 19.45], [-6.37, 6.54, 20.45], [-0.01, 4.84, 20.69], [-7.79, 8.24, 20.69], [-8.76, 8.27, 22.15], [0.96, 4.81, 22.15], [1.76, 3.27, 22.15], [-10.09, 7.13, 22.15], [2.29, 5.95, 22.15], [-7.76, 8.24, 23.59], [-0.04, 4.84, 23.59], [-6.37, 6.54, 23.86], [-7.07, 9.81, 24.83], [0.69, 1.47, 25.2], [-8.49, 11.56, 25.16], [1.88, 5.05, 26.64], [-9.66, 8.01, 26.68], [1.04, 6.53, 26.94], [0.5, 3.97, 26.43], [-8.3, 9.11, 26.45], [-8.51, 11.34, 28.12], [0.74, 1.79, 28.15], [-7.11, 9.81, 28.05], [-0.71, 3.27, 7.53], [-0.72, 8.39, 7.32], [-2.14, 4.69, 7.31], [-3.05, 5.06, 8.78], [0.19, 8.02, 8.78], [1.04, 6.54, 8.4], [-4.43, 4.0, 9.08], [-1.94, 2.54, 9.08], [-2.09, 5.07, 10.26], [-0.76, 8.01, 10.26], [-0.71, 3.27, 10.68], [-0.0, 0.0, 11.62], [-4.98, 4.84, 11.91], [-1.39, 1.7, 11.91], [-2.39, 1.73, 13.34], [-3.97, 4.81, 13.34], [-3.18, 3.27, 13.34], [-0.21, 7.13, 13.34], [-2.64, 5.95, 13.34], [-1.42, 1.7, 14.81], [-4.95, 4.84, 14.81], [3.51, 6.54, 15.05], [-0.71, 3.27, 16.04], [-0.72, 8.11, 16.28], [-2.13, 4.97, 16.28], [-3.11, 5.0, 17.75], [0.25, 8.07, 17.75], [1.04, 6.54, 17.75], [-4.44, 3.86, 17.75], [-1.93, 2.68, 17.75], [-2.13, 4.97, 19.21], [-0.72, 8.11, 19.21], [-0.71, 3.27, 19.45], [3.51, 6.54, 20.45], [-4.95, 4.84, 20.69], [-1.42, 1.7, 20.69], [-2.39, 1.73, 22.15], [-3.97, 4.81, 22.15], [-3.18, 3.27, 22.15], [-0.21, 7.13, 22.15], [-2.64, 5.95, 22.15], [-1.39, 1.7, 23.59], [-4.97, 4.84, 23.59], [-7.79, 13.07, 23.86], [-0.71, 3.27, 24.82], [-0.74, 8.05, 25.16], [-2.11, 5.07, 25.2], [-3.07, 5.06, 26.68], [0.21, 8.02, 26.64], [-3.95, 6.52, 27.06], [-4.43, 3.96, 26.43], [-1.92, 2.56, 26.44], [-2.18, 4.73, 28.15], [-0.71, 8.27, 28.12], [-0.71, 3.27, 28.01], [-0.68, 5.53, 40.69], [-2.51, 4.43, 39.06], [-0.65, 3.33, 37.42], [-0.74, 5.53, 34.03], [-2.6, 4.53, 32.43], [-0.71, 3.31, 30.9], [-10.03, 8.8, 40.69], [-0.56, 1.16, 39.06], [-10.0, 6.6, 37.42], [-10.1, 8.75, 34.0], [-0.62, 1.04, 32.38], [-10.04, 6.47, 30.77], [-2.43, 2.26, 40.69], [-0.76, 7.7, 39.06], [1.11, 6.6, 37.42], [-2.52, 2.24, 33.96], [-0.82, 7.65, 32.33], [1.06, 6.56, 30.71], [-8.28, 12.07, 40.69], [1.19, 4.43, 39.06], [-8.25, 9.87, 37.42], [-8.34, 12.02, 34.07], [1.12, 4.49, 32.44], [-8.26, 9.72, 30.86], [-6.33, 8.8, 40.69], [-8.16, 7.7, 39.06], [-6.3, 6.6, 37.42], [-6.39, 8.72, 34.11], [-8.22, 7.57, 32.44], [-6.35, 6.54, 30.79], [-4.38, 5.53, 40.69], [-6.21, 4.43, 39.06], [-4.35, 3.33, 37.42], [-4.45, 5.51, 34.09], [-6.31, 4.42, 32.47], [-4.46, 3.38, 30.83], [-8.08, 5.53, 40.69], [-6.41, 10.97, 39.06], [-4.54, 9.87, 37.42], [-8.16, 5.47, 34.15], [-6.46, 10.92, 32.47], [-4.6, 9.83, 30.85], [-2.62, 8.8, 40.69], [-4.46, 7.7, 39.06], [-2.6, 6.6, 37.42], [-2.68, 8.74, 34.06], [-4.53, 7.66, 32.41], [-2.67, 6.62, 30.72]], "relaxed_positions_A": [[-5.65, 3.27, 7.53], [-5.65, 8.39, 7.32], [-7.08, 4.69, 7.31], [-7.99, 5.06, 8.78], [-4.74, 8.02, 8.78], [-3.9, 6.54, 8.4], [-5.85, 10.54, 9.08], [-3.37, 9.08, 9.08], [-7.03, 5.07, 10.26], [-5.7, 8.01, 10.26], [-5.65, 3.27, 10.68], [-1.43, 6.54, 11.62], [-6.41, 11.38, 11.91], [-2.82, 8.24, 11.91], [-3.82, 8.27, 13.34], [-5.4, 11.34, 13.34], [-4.61, 9.81, 13.34], [-5.15, 7.13, 13.34], [-7.58, 5.95, 13.34], [-2.85, 8.24, 14.81], [-6.37, 11.38, 14.81], [-1.43, 6.54, 15.05], [-2.14, 9.81, 16.04], [-5.66, 8.11, 16.28], [-7.07, 4.97, 16.28], [-8.04, 5.0, 17.75], [-4.69, 8.07, 17.75], [-3.9, 6.54, 17.75], [-5.86, 10.4, 17.75], [-3.36, 9.22, 17.75], [-7.07, 4.97, 19.21], [-5.66, 8.11, 19.21], [-2.14, 9.81, 19.45], [-1.43, 6.54, 20.45], [-6.37, 11.38, 20.69], [-2.85, 8.24, 20.69], [-3.82, 8.27, 22.15], [-5.4, 11.34, 22.15], [-4.61, 9.81, 22.15], [-5.15, 7.13, 22.15], [-7.58, 5.95, 22.15], [-2.83, 8.24, 23.59], [-6.39, 11.37, 23.59], [-1.43, 6.54, 23.86], [-2.15, 9.81, 24.82], [-5.68, 8.03, 25.2], [-7.06, 5.04, 25.2], [-7.99, 5.05, 26.7], [-4.74, 8.02, 26.7], [-8.78, 6.55, 27.08], [-5.88, 10.53, 26.46], [-3.35, 9.08, 26.46], [-7.06, 4.72, 28.16], [-5.66, 8.35, 28.16], [-5.63, 3.25, 28.02], [-7.08, 9.81, 7.53], [0.71, 1.85, 7.32], [-8.51, 11.22, 7.31], [1.89, 5.06, 8.78], [-9.68, 8.02, 8.78], [-8.84, 6.54, 8.4], [0.51, 4.0, 9.08], [-8.31, 9.08, 9.08], [-8.46, 11.6, 10.26], [0.67, 1.47, 10.26], [-7.08, 9.81, 10.68], [-6.37, 6.54, 11.62], [-0.04, 4.84, 11.91], [-7.75, 8.24, 11.91], [-8.76, 8.27, 13.34], [0.96, 4.81, 13.34], [1.76, 3.27, 13.34], [-10.09, 7.13, 13.34], [2.29, 5.95, 13.34], [-7.79, 8.24, 14.81], [-0.01, 4.84, 14.81], [-6.37, 6.54, 15.05], [-7.08, 9.81, 16.04], [0.71, 1.57, 16.28], [-8.5, 11.5, 16.28], [1.83, 5.0, 17.75], [-9.63, 8.07, 17.75], [-8.84, 6.54, 17.75], [0.5, 3.86, 17.75], [-8.3, 9.22, 17.75], [-8.5, 11.5, 19.21], [0.71, 1.57, 19.21], [-7.08, 9.81, 19.45], [-6.37, 6.54, 20.45], [-0.01, 4.84, 20.69], [-7.79, 8.24, 20.69], [-8.76, 8.27, 22.15], [0.96, 4.81, 22.15], [1.76, 3.27, 22.15], [-10.09, 7.13, 22.15], [2.29, 5.95, 22.15], [-7.76, 8.24, 23.59], [-0.04, 4.84, 23.59], [-6.37, 6.54, 23.87], [-7.07, 9.81, 24.83], [0.71, 1.46, 25.2], [-8.49, 11.57, 25.16], [1.88, 5.05, 26.65], [-9.66, 8.0, 26.69], [1.04, 6.53, 26.98], [0.49, 3.97, 26.43], [-8.29, 9.11, 26.44], [-8.51, 11.31, 28.12], [0.74, 1.8, 28.15], [-7.11, 9.81, 28.04], [-0.71, 3.27, 7.53], [-0.72, 8.39, 7.32], [-2.14, 4.69, 7.31], [-3.05, 5.06, 8.78], [0.19, 8.02, 8.78], [1.04, 6.54, 8.4], [-4.43, 4.0, 9.08], [-1.94, 2.54, 9.08], [-2.09, 5.07, 10.26], [-0.76, 8.01, 10.26], [-0.71, 3.27, 10.68], [-0.0, 0.0, 11.62], [-4.98, 4.84, 11.91], [-1.39, 1.7, 11.91], [-2.39, 1.73, 13.34], [-3.97, 4.81, 13.34], [-3.18, 3.27, 13.34], [-0.21, 7.13, 13.34], [-2.64, 5.95, 13.34], [-1.42, 1.7, 14.81], [-4.95, 4.84, 14.81], [3.51, 6.54, 15.05], [-0.71, 3.27, 16.04], [-0.72, 8.11, 16.28], [-2.13, 4.97, 16.28], [-3.11, 5.0, 17.75], [0.25, 8.07, 17.75], [1.04, 6.54, 17.75], [-4.44, 3.86, 17.75], [-1.93, 2.68, 17.75], [-2.13, 4.97, 19.21], [-0.72, 8.11, 19.21], [-0.71, 3.27, 19.45], [3.51, 6.54, 20.45], [-4.95, 4.84, 20.69], [-1.42, 1.7, 20.69], [-2.39, 1.73, 22.15], [-3.97, 4.81, 22.15], [-3.18, 3.27, 22.15], [-0.21, 7.13, 22.15], [-2.64, 5.95, 22.15], [-1.39, 1.7, 23.58], [-4.98, 4.84, 23.59], [-7.79, 13.07, 23.86], [-0.71, 3.27, 24.81], [-0.72, 8.04, 25.15], [-2.13, 5.07, 25.2], [-3.08, 5.06, 26.68], [0.21, 8.02, 26.64], [-3.95, 6.52, 27.08], [-4.44, 3.96, 26.43], [-1.92, 2.56, 26.43], [-2.18, 4.72, 28.15], [-0.71, 8.28, 28.11], [-0.71, 3.27, 28.0], [-0.68, 5.64, 40.83], [-2.52, 4.54, 39.2], [-0.65, 3.44, 37.56], [-0.75, 5.56, 34.01], [-2.59, 4.51, 32.42], [-0.73, 3.3, 30.88], [-10.04, 8.91, 40.83], [-0.57, 1.28, 39.2], [-10.01, 6.71, 37.56], [-10.1, 8.78, 34.01], [-0.61, 1.06, 32.39], [-10.03, 6.47, 30.79], [-2.44, 2.37, 40.83], [-0.76, 7.81, 39.2], [1.1, 6.71, 37.56], [-2.53, 2.28, 33.96], [-0.82, 7.67, 32.31], [1.06, 6.55, 30.72], [-8.28, 12.18, 40.83], [1.19, 4.54, 39.2], [-8.25, 9.98, 37.56], [-8.34, 12.03, 34.07], [1.13, 4.47, 32.44], [-8.28, 9.73, 30.86], [-6.33, 8.91, 40.83], [-8.17, 7.81, 39.2], [-6.31, 6.71, 37.56], [-6.38, 8.75, 34.09], [-8.21, 7.59, 32.46], [-6.36, 6.54, 30.78], [-4.39, 5.64, 40.83], [-6.22, 4.54, 39.2], [-4.36, 3.44, 37.56], [-4.45, 5.54, 34.05], [-6.3, 4.42, 32.45], [-4.45, 3.38, 30.8], [-8.09, 5.64, 40.83], [-6.41, 11.08, 39.2], [-4.55, 9.98, 37.56], [-8.14, 5.48, 34.12], [-6.47, 10.92, 32.48], [-4.61, 9.83, 30.83], [-2.63, 8.91, 40.83], [-4.47, 7.81, 39.2], [-2.6, 6.71, 37.56], [-2.67, 8.78, 34.03], [-4.53, 7.67, 32.39], [-2.68, 6.61, 30.71]], "largest_force_eV_per_A": 0.027}, "run_times": ["structure search with the learned potential PET-MAD and D3 (213 atoms): 708 s on 16 vCPUs (AMD EPYC).", "r²SCAN+rVV10 potentials and edges of a bulk crystal in our DFT code (11 atoms): 6 s on 16 vCPUs (AMD EPYC).", "HSE06 band edges of a bulk crystal in our DFT code (11 atoms): 14 s on 16 vCPUs (Intel Xeon).", "r²SCAN+rVV10 relaxation of a slab in our DFT code, 3 runs (48 to 213 atoms): 56 to 511 s each on 16 vCPUs (Intel Xeon).", "r²SCAN+rVV10 single point of a slab in our DFT code (213 atoms): 619 s on 60 vCPUs (Intel Xeon).", "r²SCAN+rVV10 single point of a slab in our DFT code, 2 runs (48 to 165 atoms): 57 to 282 s each on 16 vCPUs (AMD EPYC)."]}